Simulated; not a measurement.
{"material": "F-43m BAs(110) on F-43m HoAuSn(110)", "family": "junctions of semiconductors and insulators", "design": {"substrate": "HoAuSn", "film": "BAs", "fit": 1}, "method": "One abrupt interface between two stoichiometric slabs in vacuum, at 0 K, with the film strained to the substrate. Indices are on the axes of each space group's standard setting. Each crystal was relaxed beforehand in r²SCAN+rVV10 in VASP. The learned potential PET-MAD ranked its faces and endings, and with D3 chose the arrangement, and but for magnetic metals and some other magnets set the film's thinning and inner displacements and each slab's far face, which DFT holds as they are. r²SCAN+rVV10 in our DFT code (PAW, 480 eV, dipole correction) relaxed up to 6 Å on each side of the interface, and the same atoms of each slab alone, for up to three pairs of endings. The values are those of the pair with the highest work of separation less the cost of its two cuts, which is the potential's less what the bare slabs gain in DFT. Band edges are those of the unstrained bulk crystals in HSE06, plus any spin–orbit shift from r²SCAN in VASP, lined up by the atoms' potentials in each slab's middle, and followed to the interface along any field there.", "check_against_measurements": {"summary": "The valence offsets were compared with published measurements on 103 pairs, whatever face was measured, and the conduction offsets on 40, many of them derived from measured gaps. They were 0.91 and 0.93 eV off (root mean square). Half of the valence offsets were within 0.38 eV, but 19 missed by over 1 eV, and the worst by 3.9 eV. Sorted afterwards, those with a face that is said to be made neutral by a partly filled plane, or with a warning of a field, did no better than predicting no change, and those with a gap of over 6 eV were about 1.2 eV off. The work and the dipole are unchecked. About a fifth of the library was added after this comparison: most of its magnets, ordered alloys and semimetals, every crystal of over 24 atoms, and those with Pr, Nd or a noble gas.", "properties": {"valence offset": {"bar": "missed, with a mean error in a change of 0.92 eV, against a bar of 0.35 and 1.76 for predicting no change", "least_change_taken_as_resolved": "0.95 eV"}, "conduction offset": {"bar": "missed, with a mean error in a change of 0.70 eV, against a bar of 0.35 and 1.42 for predicting no change", "least_change_taken_as_resolved": "0.95 eV"}}}, "known_limit": "Where our DFT code holds a lanthanide's 4f shell in the core, it uses pslibrary's PAW files with an added f projector. That projector was set by agreement with VASP, so a repeat in VASP isn't wholly independent. Our DFT code often warns that a k-mesh, which is shifted off Γ, lacks the crystal's symmetry. For 107 bulk crystals with that warning, the HSE06 gaps were within 0.1 eV of VASP's. Its effect on the slabs is untested.", "warnings": ["The 4f electrons of Ho are held in the core, as for a trivalent atom, by pslibrary's PAW files with an added f projector that was set by agreement with VASP.", "Nothing tests how far the two crystals would react in time, or whether this interface could be grown. Other faces, endings or oxygen contents can give very different values."], "caution": "Some of these results are doubtful; see the notes after them.", "substrate": {"formula": "HoAuSn", "space_group": "F-43m", "lattice_lengths_A": [6.638, 6.638, 6.638], "face": "(110)", "cells_in_the_ending": 1, "outer_planes_before_relaxing": "HoAuSn, HoAuSn at 2.3 Å", "on_the_relaxed_bare_face": "each element's outermost atom lies at a depth of 0.0 Å for Sn, 0.2 Å for Ho and 0.3 Å for Au", "hse06_gap_eV": 0.04, "r2scan_rvv10_gap_without_spin_orbit_coupling_eV": 0.12, "spin_orbit_coupling_included": true, "bare_ionisation_energy_eV": 3.95, "bare_electron_affinity_eV": 3.91}, "film": {"formula": "BAs", "space_group": "F-43m", "lattice_lengths_A": [4.78, 4.78, 4.78], "face": "(110)", "cells_in_the_ending": 1, "outer_planes_before_relaxing": "BAs, BAs at 1.7 Å", "on_the_relaxed_bare_face": "each element's outermost atom lies at a depth of 0.0 Å for As and 0.6 Å for B", "note": "The lattice lengths are the unstrained crystal's, and the bare levels the strained film's.", "hse06_gap_eV": 1.75, "r2scan_rvv10_gap_without_spin_orbit_coupling_eV": 1.34, "spin_orbit_coupling_included": true, "bare_ionisation_energy_eV": 5.33, "bare_electron_affinity_eV": 3.57}, "fit": "2 cells of BAs(110) on 1 of HoAuSn(110), with [001] along [1-10], in 31.2 Å² and 86 atoms; the film is strained by −1.8% and −1.8% in the plane and +0.7% along its normal", "values": {"valence_offset_eV": -0.5, "conduction_offset_eV": 1.22, "work_of_separation_J_per_m2": 1.67, "shortest_distance_across_A": 2.45, "interface_dipole_eV": 0.88, "alignment": "straddling (type I), with the lower conduction edge in HoAuSn and the higher valence edge in HoAuSn"}, "standard_errors": {}, "definitions": {"valence_offset_eV": "The film's valence edge less the substrate's.", "conduction_offset_eV": "The film's conduction edge less the substrate's.", "work_of_separation_J_per_m2": "The energy to part the interface into two relaxed slabs, with the film still strained.", "shortest_distance_across_A": "The shortest distance between an atom of the substrate and one of the film.", "interface_dipole_eV": "How far joining raises the film's levels against the substrate's, from where a common vacuum level puts them."}, "search": ["the learned potential PET-MAD, with D3's dispersion, relaxed 32 placings, and has a work of separation of 1.79 J/m² for this one", "HoAuSn ends, before relaxing and in one cell of its face, in HoAuSn, HoAuSn at 2.3 Å", "BAs ends, before relaxing and in one cell of its face, in BAs, BAs at 1.7 Å", "the potential has no spin, and was given Y in place of Ho"], "other_endings": [], "bonding": "shortest distance across 2.45 Å (B–Sn, the film's atom first); contacts within 1.17 times their covalent radii and 0.7 Å of both atoms' shortest: B–Sn 3.2 per nm² at 2.45 Å, As–Au 3.2 per nm² at 2.54 Å, B–Ho 3.2 per nm² at 2.57 Å, As–Ho 6.4 per nm² at 3.05–3.22 Å", "structure": {"cell_A": [[4.694, 0.0, 0.0], [0.0, 6.638, 0.0], [0.0, 0.0, 60.48]], "symbols": "Ho Au Sn Ho Au Sn Ho Au Sn Ho Au Sn Ho Au Sn Ho Au Sn Ho Au Sn Ho Au Sn Ho Au Sn Ho Au Sn B As B As B As B As B As B As B As B As B As B As B As B As B As B As B As B As B As B As B As B As B As B As B As B As B As B As B As B As", "substrate_atoms": 30, "positions_from_the_learned_potential_A": [[2.34, 3.34, 7.48], [4.69, 1.53, 7.46], [2.35, 6.6, 7.27], [0.0, 0.02, 9.8], [2.35, 5.0, 9.83], [4.69, 3.35, 9.81], [2.35, 3.32, 12.19], [0.0, 1.66, 12.19], [2.35, 0.0, 12.19], [0.0, 0.0, 14.54], [2.35, 4.98, 14.54], [0.0, 3.32, 14.54], [2.35, 3.32, 16.89], [0.0, 1.66, 16.89], [2.35, 0.0, 16.89], [0.0, 0.0, 19.23], [2.35, 4.98, 19.23], [0.0, 3.32, 19.23], [2.35, 3.32, 21.58], [0.0, 1.66, 21.58], [2.35, 0.0, 21.58], [0.0, 0.0, 23.93], [2.35, 4.98, 23.93], [0.0, 3.32, 23.93], [2.33, 3.26, 26.22], [4.69, 1.61, 26.33], [2.37, 6.62, 26.32], [0.15, 0.2, 28.9], [2.3, 4.93, 28.47], [4.67, 3.43, 28.64], [1.23, 1.26, 52.66], [0.23, 6.24, 53.21], [3.86, 6.24, 51.34], [2.69, 1.26, 51.31], [1.51, 1.26, 49.6], [0.33, 6.24, 49.62], [3.86, 6.24, 47.92], [2.68, 1.26, 47.92], [1.52, 1.26, 46.22], [0.33, 6.24, 46.22], [3.86, 6.24, 44.52], [2.68, 1.26, 44.51], [1.52, 1.26, 42.81], [0.33, 6.24, 42.81], [3.86, 6.24, 41.11], [2.68, 1.26, 41.11], [1.52, 1.26, 39.41], [0.33, 6.24, 39.41], [3.86, 6.24, 37.71], [2.68, 1.26, 37.71], [1.52, 1.26, 36.01], [0.33, 6.24, 36.01], [3.86, 6.24, 34.34], [2.68, 1.27, 34.31], [1.53, 1.27, 32.62], [0.35, 6.26, 32.65], [3.75, 6.28, 31.17], [2.56, 1.25, 30.79], [1.23, 4.58, 52.66], [0.23, 2.92, 53.21], [3.86, 2.92, 51.34], [2.69, 4.58, 51.31], [1.51, 4.58, 49.6], [0.33, 2.92, 49.62], [3.86, 2.92, 47.92], [2.68, 4.58, 47.92], [1.52, 4.58, 46.22], [0.33, 2.92, 46.22], [3.86, 2.92, 44.52], [2.68, 4.58, 44.51], [1.52, 4.58, 42.81], [0.33, 2.92, 42.81], [3.86, 2.92, 41.11], [2.68, 4.58, 41.11], [1.52, 4.58, 39.41], [0.33, 2.92, 39.41], [3.86, 2.92, 37.71], [2.68, 4.58, 37.71], [1.52, 4.58, 36.01], [0.33, 2.92, 36.01], [3.86, 2.92, 34.3], [2.67, 4.57, 34.3], [1.46, 4.56, 32.63], [0.31, 2.9, 32.56], [3.83, 2.9, 30.86], [2.7, 4.62, 30.97]], "relaxed_positions_A": [[2.34, 3.34, 7.48], [4.69, 1.53, 7.46], [2.35, 6.6, 7.27], [0.0, 0.02, 9.8], [2.35, 5.0, 9.83], [4.69, 3.35, 9.81], [2.35, 3.32, 12.19], [0.0, 1.66, 12.19], [2.35, 0.0, 12.19], [0.0, 0.0, 14.54], [2.35, 4.98, 14.54], [0.0, 3.32, 14.54], [2.35, 3.32, 16.89], [0.0, 1.66, 16.89], [2.35, 0.0, 16.89], [0.0, 0.0, 19.23], [2.35, 4.98, 19.23], [0.0, 3.32, 19.23], [2.35, 3.32, 21.58], [0.0, 1.66, 21.58], [2.35, 0.0, 21.58], [0.0, 0.0, 23.93], [2.35, 4.98, 23.93], [0.0, 3.32, 23.93], [2.32, 3.27, 26.24], [4.67, 1.63, 26.3], [2.34, 6.64, 26.29], [0.12, 0.32, 28.89], [2.25, 5.01, 28.45], [4.63, 3.5, 28.57], [1.25, 1.23, 52.63], [0.25, 6.21, 53.17], [3.88, 6.21, 51.3], [2.71, 1.23, 51.28], [1.54, 1.23, 49.57], [0.35, 6.21, 49.59], [3.89, 6.21, 47.89], [2.7, 1.23, 47.88], [1.54, 1.23, 46.18], [0.35, 6.21, 46.18], [3.89, 6.21, 44.48], [2.7, 1.23, 44.48], [1.54, 1.23, 42.78], [0.35, 6.21, 42.78], [3.89, 6.21, 41.08], [2.7, 1.23, 41.08], [1.54, 1.23, 39.38], [0.35, 6.21, 39.38], [3.89, 6.21, 37.68], [2.7, 1.23, 37.67], [1.54, 1.23, 35.97], [0.35, 6.21, 35.97], [3.87, 6.21, 34.3], [2.7, 1.24, 34.27], [1.54, 1.25, 32.6], [0.37, 6.23, 32.61], [3.76, 6.24, 31.12], [2.57, 1.22, 30.75], [1.25, 4.55, 52.63], [0.25, 2.89, 53.17], [3.88, 2.89, 51.3], [2.71, 4.55, 51.28], [1.54, 4.55, 49.57], [0.35, 2.89, 49.59], [3.89, 2.89, 47.89], [2.7, 4.55, 47.88], [1.54, 4.55, 46.18], [0.35, 2.89, 46.18], [3.89, 2.89, 44.48], [2.7, 4.55, 44.48], [1.54, 4.55, 42.78], [0.35, 2.89, 42.78], [3.89, 2.89, 41.08], [2.7, 4.55, 41.08], [1.54, 4.55, 39.38], [0.35, 2.89, 39.38], [3.89, 2.89, 37.68], [2.7, 4.55, 37.67], [1.54, 4.55, 35.97], [0.35, 2.89, 35.97], [3.89, 2.89, 34.27], [2.7, 4.55, 34.26], [1.48, 4.54, 32.59], [0.32, 2.87, 32.52], [3.84, 2.87, 30.8], [2.71, 4.58, 30.91]], "largest_force_eV_per_A": 0.033}, "notes_on_the_results": {"warnings": ["r²SCAN all but closes HoAuSn's gap, so its edges are less sure.", "The joined cell has next to no gap in r²SCAN, so the offsets depend on how the states there are filled."]}, "run_times": ["structure search with the learned potential PET-MAD and D3 (86 atoms): 181 s on 16 vCPUs (AMD EPYC).", "r²SCAN+rVV10 potentials and edges of a bulk crystal in our DFT code, 2 runs (2 to 3 atoms): 4 to 5 s each on 16 vCPUs (AMD EPYC).", "HSE06 band edges of a bulk crystal in our DFT code (3 atoms): 20 s on 16 vCPUs (AMD EPYC).", "HSE06 band edges of a bulk crystal in our DFT code (2 atoms): 8 s on 16 vCPUs (Intel Xeon).", "r²SCAN+rVV10 relaxation of a slab in our DFT code, 3 runs (30 to 86 atoms): 47 to 257 s each on 16 vCPUs (AMD EPYC).", "r²SCAN+rVV10 single point of a slab in our DFT code, 3 runs (30 to 86 atoms): 31 to 221 s each on 16 vCPUs (AMD EPYC)."]}